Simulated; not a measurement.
{"formula": "(ClO2)RhF5", "space_group": "P2_1/c", "property": "orbital make-up of the electronic states", "method": {"name": "r²SCAN+rVV10, with Löwdin's projections of the states", "program": "our DFT code", "known_error": "In our tests on 61 crystals, our DFT code and VASP agreed within 0.05 eV on a centre and 1 point on a share nine times in ten, but another choice of orbitals often changes a share by 10 to 60% of itself, and typically moves a centre by 0.1 eV, or by 0.3 for an early metal's d and 0.7 for a metal's p."}, "notes": ["Our DFT code projects the states on free atoms' orbitals, made orthogonal by Löwdin's method, and our own script averages over energy, so counts and shares are approximate.", "A shell's centre is the mean energy of the middle 80% of its filled states, over all its element's atoms, and its marks are the means around their 10% and 90% points. Its count includes its share of the bonds, so a formally empty shell has one too.", "What a shell has below the lowest energy that is counted, as in the 2s bands of N, O and F, is left out, so its count can be short.", "Energies are from the valence-band top, and states are counted down to −12 eV. A shell may have gaps between its marks, so its centre is a mean and needn't be a level. Weight in a distant band can pull a mark far out, and the centre too.", "The shares of the highest filled and the lowest empty state are means over any states that are degenerate with them. Those within 0.3 eV can differ, since a flatter band nearby can outweigh that state.", "The rest of the states lies in shells that aren't named, such as most elements' outer s, or in no orbital, as between the atoms. Most metals' empty p shells aren't projected on, so their neighbours' counts and shares take in part of that weight.", "The remaining notes are on the crystal's structure and ground state.", "Without a U, the gap in r²SCAN+rVV10 of a compound with moments on an open d shell can be several times too narrow.", "r²SCAN+rVV10 can choose the wrong magnetic order, or give one to a crystal that really has none."], "caution": "The crystal's structure or ground state is in some doubt; see the notes after the results.", "structure": {"cell": {"a": 7.355, "b": 4.986, "c": 14.299, "beta": 117.1}, "sites": [["Rh", "4e", 0.0733, 0.0026, 0.3521], ["Cl", "4e", 0.3084, 0.4975, 0.5987], ["O", "4e", 0.3857, 0.1457, 0.1949], ["O", "4e", 0.4533, 0.6409, 0.5784], ["F", "4e", 0.0441, 0.6939, 0.4176], ["F", "4e", 0.1042, 0.1606, 0.7884], ["F", "4e", 0.1686, 0.6403, 0.1485], ["F", "4e", 0.25, 0.1435, 0.4886], ["F", "4e", 0.303, 0.6319, 0.8464]], "relaxed_in": "r²SCAN+rVV10", "starting_structure": "a guess, made by putting other elements into another crystal's structure, and relaxing or resizing it with learned potentials"}, "values": {"filled_shells": {"Rh 4d": {"electrons_per_atom": 6.6, "centre_eV": -3.44, "lower_mark_eV": -6.6, "upper_mark_eV": -0.3}, "Cl 3p": {"electrons_per_atom": 2.4, "centre_eV": -8.33, "lower_mark_eV": -8.9, "upper_mark_eV": -5.0}, "O 2p": {"electrons_per_atom": 4.3, "centre_eV": -4.79, "lower_mark_eV": -8.4, "upper_mark_eV": -2.6}, "F 2p": {"electrons_per_atom": 5.5, "centre_eV": -3.79, "lower_mark_eV": -6.2, "upper_mark_eV": -1.8}}, "shares_within_0.3_eV_of_the_valence_band_top_percent": {"Rh 4d": 56, "F 2p": 39, "O 2p": 2, "Cl 3p": 1, "the rest": 2}, "shares_within_0.3_eV_of_the_conduction_band_bottom_percent": {"Rh 4d": 61, "F 2p": 34, "O 2p": 2, "Cl 3p": 1, "the rest": 1}, "shares_of_the_highest_filled_state_percent": {"Rh 4d": 55, "F 2p": 42, "O 2p": 1, "the rest": 2}, "shares_of_the_lowest_empty_state_percent": {"Rh 4d": 60, "F 2p": 33, "O 2p": 3, "Cl 3p": 2, "the rest": 1}, "other_spins_edge_below_the_valence_band_top_eV": 0.28, "other_spins_edge_above_the_conduction_band_bottom_eV": 0.29, "top_and_bottom_have_opposite_spins": false}, "ground_state": {"method": "r²SCAN+rVV10", "program": "our DFT code", "energy_above_hull_meV_per_atom": 0, "magnetic_order": "ferromagnetic", "kind_of_order_is_decided_in_this_method": false}, "notes_on_the_results": {"notes": ["The remaining notes are on the crystal's structure and ground state.", "The magnetic order is undecided, since the lowest states are too close to rank with confidence.", "The gap depends on the order: in r²SCAN+rVV10 and on the same k-points, another state, with opposed spins and no net moment, has a gap that is 0.05 eV wider.", "The ground state leaves out spin–orbit coupling, which is strong on Rh, and can change or remove the moments, and with them the order and any gap."]}, "run_times": {"this_property": ["Our DFT code, r²SCAN+rVV10 single point with density of states (36 atoms, 72 k-points, 440-point k-mesh for the density of states, spin-polarised): 5.2 min on 16 vCPUs (Intel Xeon)."]}}